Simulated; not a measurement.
{"series": "Os in conducting borides, oxides and phosphides, between the sites", "what_changes": "the host", "about": "These values are gathered from the members' own records, and the series may have further members that aren't given here. A pair of members is compared in the methods that have both. The methods disagree on it if two put it in opposite orders, each by more than any stated margin, and it's otherwise too close to tell if one is within that margin. Signs are counted likewise. A percentage is null where the mean size is within the margin. Agreement between methods doesn't show that they're right.", "quantities": [{"quantity": "the solution energy from the guest's element, in eV", "methods_and_checks": [{"for": ["TiB₂", "ZrB₂", "NbB₂", "MoP", "HfB₂", "TaB₂", "IrO₂"], "about": "Calculated in the DFT code at 0 K, at r²SCAN's structures, which began from a learned potential's search. The other methods are single points. These solution energies haven't been checked against measurements."}, {"for": ["RuO₂"], "about": "The other methods are single points. These solution energies haven't been checked against measurements."}], "members": [{"member": "TiB₂", "note": "In its lowest form the guest has taken a host atom's site, and pushed that atom out. Its own record lists a doubt.", "r²SCAN": 11.69, "PBEsol": 11.77, "RPBE": 11.13, "optB86b-vdW": 11.52}, {"member": "ZrB₂", "note": "In its lowest form the guest has taken a host atom's site, and pushed that atom out. Its own record lists a doubt.", "r²SCAN": 9.28, "PBEsol": 9.68, "RPBE": 9.07, "optB86b-vdW": 9.36}, {"member": "NbB₂", "note": "In its lowest form the guest has taken a host atom's site, and pushed that atom out. Its own record lists a doubt.", "r²SCAN": 7.36, "PBEsol": 7.76, "RPBE": 7.2, "optB86b-vdW": 7.42}, {"member": "MoP", "r²SCAN": 6.69, "PBEsol": 6.81, "RPBE": 6.37, "optB86b-vdW": 6.61}, {"member": "RuO₂"}, {"member": "HfB₂", "note": "In its lowest form the guest has taken a host atom's site, and pushed that atom out. Its own record lists a doubt.", "r²SCAN": 10.26, "PBEsol": 10.54, "RPBE": 9.73, "optB86b-vdW": 10.17}, {"member": "TaB₂", "note": "In its lowest form the guest has taken a host atom's site, and pushed that atom out. Its own record lists a doubt.", "r²SCAN": 7.08, "PBEsol": 7.43, "RPBE": 6.72, "optB86b-vdW": 7.05}, {"member": "IrO₂", "note": "In its lowest form the guest has taken a host atom's site, and pushed that atom out.", "r²SCAN": 5.6, "PBEsol": 5.83, "RPBE": 5.59, "optB86b-vdW": 5.59}]}, {"quantity": "the migration barrier as an interstitial, along the easiest direction, in eV", "methods_and_checks": [{"for": ["TiB₂", "ZrB₂", "NbB₂", "MoP", "HfB₂", "TaB₂", "IrO₂"], "about": "Calculated in the DFT code at 0 K, at r²SCAN's structures, which began from a learned potential's search. The other methods are single points. Interstitials' barriers in compounds haven't been checked against measurements."}, {"for": ["RuO₂"], "about": "The other methods are single points. Interstitials' barriers in compounds haven't been checked against measurements."}], "members": [{"member": "TiB₂", "note": "In its lowest form the guest has taken a host atom's site, and pushed that atom out. Its own record lists a doubt.", "r²SCAN": 1.16, "PBEsol": 1.05, "RPBE": 1.2, "optB86b-vdW": 1.04}, {"member": "ZrB₂", "note": "In its lowest form the guest has taken a host atom's site, and pushed that atom out. Its own record lists a doubt.", "r²SCAN": 3.3, "PBEsol": 3.18, "RPBE": 3.16, "optB86b-vdW": 3.2}, {"member": "NbB₂", "note": "In its lowest form the guest has taken a host atom's site, and pushed that atom out. Its own record lists a doubt.", "r²SCAN": 3.91, "PBEsol": 3.74, "RPBE": 3.77, "optB86b-vdW": 3.71}, {"member": "MoP", "r²SCAN": 1.33, "PBEsol": 1.38, "RPBE": 1.27, "optB86b-vdW": 1.31}, {"member": "RuO₂"}, {"member": "HfB₂", "note": "In its lowest form the guest has taken a host atom's site, and pushed that atom out. Its own record lists a doubt.", "r²SCAN": 3.62, "PBEsol": 3.34, "RPBE": 3.49, "optB86b-vdW": 3.46}, {"member": "TaB₂", "note": "In its lowest form the guest has taken a host atom's site, and pushed that atom out. Its own record lists a doubt.", "r²SCAN": 4.34, "PBEsol": 4.44, "RPBE": 4.1, "optB86b-vdW": 4.17}, {"member": "IrO₂", "note": "In its lowest form the guest has taken a host atom's site, and pushed that atom out. Its own record lists a doubt.", "r²SCAN": 0.39, "PBEsol": 0.48, "RPBE": 0.47, "optB86b-vdW": 0.5}]}]}